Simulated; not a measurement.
{"material": "I4/mmm Gd₂BiO₂(001) on P6₃/m Si₃N₄(10-10)", "family": "metals on semiconductors and insulators", "design": {"substrate": "Si3N4", "film": "Gd2BiO2", "fit": 1}, "method": "One abrupt interface between two stoichiometric slabs in vacuum, at 0 K, with the film strained to the substrate. Indices are on the axes of each space group's standard setting. Each crystal was relaxed beforehand in r²SCAN+rVV10 in VASP. The learned potential PET-MAD ranked its faces and endings, and with D3 chose the arrangement, and but for magnetic metals and some other magnets set the film's thinning and inner displacements and each slab's far face, which DFT holds as they are. r²SCAN+rVV10 in our DFT code (PAW, 480 eV, dipole correction) relaxed up to 6 Å on each side of the interface, and the same atoms of each slab alone, for up to three pairs of endings. The values are those of the pair with the highest work of separation less the cost of its two cuts, which is the potential's less what the bare slabs gain in DFT. Band edges are those of the unstrained bulk crystals in HSE06, plus any spin–orbit shift from r²SCAN in VASP, lined up by the atoms' potentials in each slab's middle, and followed to the interface along any field there.", "check_against_measurements": {"summary": "The barriers were compared with published measurements on 249 pairs, whatever face was measured and with a pair's two barriers related by its measured gap, and were 0.45 eV off for electrons and 0.53 for holes (root mean square), with the largest misses on wide gaps. Their differences between two substrates under one metal beat predicting none, though for electrons only narrowly without the gaps of over 5 eV, but those between two metals on one substrate didn't: they were 0.44 eV off against 0.38, though 70% of those measured at 0.2 eV or more had the right sign. The works were compared with those of 62 pairs, mostly from liquid drops on ceramics or glass and then raised by 28% (the median by which the solid metals' calculated surface energies exceed their liquids' measured surface tensions), and were 0.76 J/m² too high on average, most of all on nitrides, SiC and diamond, and their differences were worse than predicting none (1.04 against 0.54 J/m²). The dipole is unchecked. Where two metals' barriers were calculated to differ by 0.65 eV or more, the measured difference was typically a third of that, so a ranking of metals is the calculation's, and may not hold in real contacts. The 25 electron barriers that were calculated at 0.6 eV or less, with 1.5 eV or more for holes, were 0.5 eV too low on average. About a fifth of the library was added after this comparison: most of its magnets, ordered alloys and semimetals, every crystal of over 24 atoms, and those with Pr, Nd or a noble gas. Eleven electron barriers with those metals, seven of them Cr's, were then 0.77 eV off, or 0.43 without Cr on BN, which was 2.2 eV too low. Three more were stopped unfinished.", "properties": {"electron barrier": {"bar": "missed, with an error in a change of substrate of 0.63 eV, against a bar of 0.40 and 1.31 for predicting no change", "least_change_taken_as_resolved": "0.65 eV"}, "hole barrier": {"bar": "missed, with an error in a change of substrate of 0.80 eV, against a bar of 0.40 and 1.71 for predicting no change", "least_change_taken_as_resolved": "0.8 eV"}}, "failed": {"a barrier's change between two metals on one substrate": "an error of 0.44 eV, against a bar of 0.40 and 0.38 for predicting no change", "work of separation": "an error in a change of 1.04 J/m², against a bar of 0.45 and 0.54 for predicting no change"}}, "known_limit": "Against measurements of liquid metals on crystals with a gap, this method's works of separation did worse than predicting no change. They are those of ideal, clean faces, and can be many times the measured ones, above all on diamond, SiC and nitrides. Where our DFT code holds a lanthanide's 4f shell in the core, it uses pslibrary's PAW files with an added f projector. That projector was set by agreement with VASP, so a repeat in VASP isn't wholly independent.", "warnings": ["The 4f electrons of Gd are held in the core, as for a trivalent atom, by pslibrary's PAW files with an added f projector that was set by agreement with VASP.", "Nothing tests how far the two crystals would react in time, or whether this interface could be grown. Other faces, endings or oxygen contents can give very different values."], "caution": "Some of these results are doubtful; see the notes after them.", "substrate": {"formula": "Si3N4", "space_group": "P6_3/m", "lattice_lengths_A": [7.597, 7.597, 2.903], "face": "(10-10)", "cells_in_the_ending": 1, "outer_planes_before_relaxing": "Si, N₃ at 0.6 Å, Si at 1.1 Å, Si at 1.5 Å", "on_the_relaxed_bare_face": "each element's outermost atom lies at a depth of 0.0 Å for N and 0.1 Å for Si", "hse06_gap_eV": 5.79, "r2scan_rvv10_gap_without_spin_orbit_coupling_eV": 4.97, "spin_orbit_coupling_included": false, "bare_ionisation_energy_eV": 7.58, "bare_electron_affinity_eV": 1.79}, "film": {"formula": "Gd2BiO2", "space_group": "I4/mmm", "lattice_lengths_A": [3.882, 3.882, 13.511], "face": "(001)", "cells_in_the_ending": 1, "outer_planes_before_relaxing": "Gd, O₂ at 1.1 Å, Gd at 2.3 Å", "on_the_relaxed_bare_face": "each element's outermost atom lies at a depth of 0.0 Å for Gd, 1.0 Å for O and 4.4 Å for Bi", "note": "The lattice lengths are the unstrained crystal's, and the bare levels the strained film's.", "bare_work_function_eV": 4.03}, "fit": "6 cells of Gd₂BiO₂(001) on 4 of Si₃N₄(10-10), with [010] along [1-210], in 88.2 Å² and 228 atoms; the film is strained by −0.3% and −2.1% in the plane and +0.8% along its normal", "values": {"electron_barrier_eV": 3.51, "hole_barrier_eV": 2.28, "work_of_separation_J_per_m2": 2.94, "shortest_distance_across_A": 2.44, "interface_dipole_eV": -1.27}, "standard_errors": {}, "definitions": {"electron_barrier_eV": "The substrate's conduction edge less the Fermi level.", "hole_barrier_eV": "The Fermi level less the substrate's valence edge.", "work_of_separation_J_per_m2": "The energy to part the interface into two relaxed slabs, with the film still strained.", "shortest_distance_across_A": "The shortest distance between an atom of the substrate and one of the film.", "interface_dipole_eV": "How far joining raises the film's levels against the substrate's, from where a common vacuum level puts them."}, "search": ["the learned potential PET-MAD, with D3's dispersion, relaxed 32 placings of 2 pairs of endings, and has a work of separation of 2.76 J/m² for this one", "Si₃N₄ ends, before relaxing and in one cell of its face, in Si, N₃ at 0.6 Å, Si at 1.1 Å, Si at 1.5 Å", "Gd₂BiO₂ ends, before relaxing and in one cell of its face, in Gd, O₂ at 1.1 Å, Gd at 2.3 Å", "the potential has no spin, and was given Y in place of Gd"], "other_endings": ["in the same DFT with Gd₂BiO₂ ending in Bi, Gd at 2.3 Å, which ranks 1.67 J/m² behind: electron barrier 3.79 eV, hole barrier 2.00 eV, dipole −0.53 eV and work of separation 1.22 J/m², with a bare work function of 5.05 eV for Gd₂BiO₂ and Bi–N nearest across (its joined cell's furthest atom, of Bi, moved 0.78 Å; less sure, for a field in a slab and states deep in a bare slab's gap)"], "bonding": "shortest distance across 2.44 Å (Gd–N, the film's atom first); contacts within 1.17 times their covalent radii and 0.7 Å of both atoms' shortest: Gd–N 10.2 per nm² at 2.44–3.10 Å, Gd–Si 7.9 per nm² at 2.84–3.32 Å", "structure": {"cell_A": [[0.0, 7.597, 0.0], [-11.611, 0.0, 0.0], [0.0, 0.0, 44.8]], "symbols": "Si N N N Si Si N N Si Si N N N Si Si N N N Si Si N N Si Si N N N Si Si N N N Si Si N N Si Si N N N Si Si N N N Si Si N N Si Si N N N Si Si N N N Si Si N N Si Si N N N Si Si N N N Si Si N N Si Si N N N Si Si N N N Si Si N N Si Si N N N Si Si N N N Si Si N N Si Si N N N Si Si N N N Si Si N N Si Si N N N Si Si N N N Si Si N N Si Si N N N Si Si N N N Si Si N N Si Si N N N Si Si N N N Si Si N N Si Si N N N Si Bi Gd O O Gd Bi Gd O O Gd Bi Gd O O Gd Bi Gd O O Gd Bi Gd O O Gd Bi Gd O O Gd Bi Gd O O Gd Bi Gd O O Gd Bi Gd O O Gd Bi Gd O O Gd Bi Gd O O Gd Bi Gd O O Gd", "substrate_atoms": 168, "positions_from_the_learned_potential_A": [[-7.98, 7.37, 6.94], [-6.53, 3.79, 6.76], [-6.53, 6.57, 6.88], [-7.98, 1.39, 7.06], [-6.53, 2.33, 7.46], [-6.53, 5.01, 7.83], [-7.98, 5.27, 8.79], [-6.53, 2.35, 9.22], [-7.98, 2.41, 10.16], [-7.98, 5.4, 10.52], [-6.53, 6.23, 10.96], [-7.98, 1.01, 11.18], [-7.98, 3.8, 11.19], [-6.53, 0.22, 11.67], [-7.98, 3.58, 12.91], [-6.53, 7.6, 13.39], [-6.53, 2.78, 13.41], [-7.98, 5.17, 13.61], [-6.53, 6.0, 14.06], [-6.53, 1.38, 14.43], [-7.98, 1.41, 15.38], [-6.53, 6.19, 15.78], [-7.98, 6.22, 16.73], [-7.98, 1.59, 17.1], [-6.53, 2.43, 17.55], [-7.98, 4.82, 17.75], [-7.98, 0.0, 17.77], [-6.53, 4.01, 18.25], [-7.98, 7.38, 19.49], [-6.53, 3.83, 19.96], [-6.53, 6.58, 20.05], [-7.98, 1.39, 20.13], [-6.53, 2.23, 20.56], [-6.53, 5.16, 21.08], [-7.99, 5.17, 22.04], [-6.53, 2.47, 22.25], [-7.99, 2.36, 23.17], [-8.01, 5.01, 23.81], [-6.54, 5.87, 24.32], [-7.99, 0.69, 23.66], [-7.97, 3.45, 24.45], [-6.53, 0.02, 24.2], [-5.08, 7.37, 6.94], [-3.63, 3.79, 6.76], [-3.63, 6.57, 6.88], [-5.08, 1.39, 7.06], [-3.63, 2.33, 7.46], [-3.63, 5.01, 7.83], [-5.08, 5.27, 8.79], [-3.63, 2.35, 9.22], [-5.08, 2.41, 10.16], [-5.08, 5.4, 10.52], [-3.63, 6.23, 10.96], [-5.08, 1.01, 11.18], [-5.08, 3.8, 11.19], [-3.63, 0.22, 11.67], [-5.08, 3.58, 12.91], [-3.63, 7.6, 13.39], [-3.63, 2.78, 13.41], [-5.08, 5.17, 13.61], [-3.63, 6.0, 14.06], [-3.63, 1.38, 14.43], [-5.08, 1.41, 15.38], [-3.63, 6.19, 15.78], [-5.08, 6.22, 16.73], [-5.08, 1.59, 17.1], [-3.63, 2.43, 17.55], [-5.08, 4.82, 17.75], [-5.08, 0.0, 17.77], [-3.63, 4.01, 18.25], [-5.08, 7.38, 19.49], [-3.63, 3.83, 19.96], [-3.63, 6.59, 20.04], [-5.08, 1.39, 20.13], [-3.62, 2.23, 20.57], [-3.63, 5.17, 21.07], [-5.07, 5.16, 22.06], [-3.62, 2.46, 22.26], [-5.08, 2.36, 23.18], [-5.06, 4.99, 23.83], [-3.62, 5.89, 24.34], [-5.08, 0.67, 23.63], [-5.1, 3.42, 24.5], [-3.67, 0.07, 24.44], [-2.18, 7.37, 6.94], [-0.72, 3.79, 6.76], [-0.73, 6.57, 6.88], [-2.18, 1.39, 7.06], [-0.73, 2.33, 7.46], [-0.73, 5.01, 7.83], [-2.18, 5.27, 8.79], [-0.73, 2.35, 9.22], [-2.18, 2.41, 10.16], [-2.18, 5.4, 10.52], [-0.73, 6.23, 10.96], [-2.18, 1.01, 11.18], [-2.18, 3.8, 11.19], [-0.73, 0.22, 11.67], [-2.18, 3.58, 12.91], [-0.73, 7.6, 13.39], [-0.73, 2.78, 13.41], [-2.18, 5.17, 13.61], [-0.73, 6.0, 14.06], [-0.73, 1.38, 14.43], [-2.18, 1.41, 15.38], [-0.73, 6.19, 15.78], [-2.18, 6.22, 16.73], [-2.18, 1.59, 17.1], [-0.73, 2.43, 17.55], [-2.18, 4.82, 17.75], [-2.18, 0.0, 17.77], [-0.73, 4.01, 18.25], [-2.18, 7.38, 19.49], [-0.73, 3.82, 19.96], [-0.73, 6.59, 20.02], [-2.18, 1.39, 20.12], [-0.72, 2.22, 20.57], [-0.73, 5.18, 21.05], [-2.17, 5.19, 22.02], [-0.71, 2.4, 22.27], [-2.17, 2.35, 23.19], [-2.16, 5.06, 23.78], [-0.72, 5.94, 24.32], [-2.19, 0.75, 23.86], [-2.18, 3.51, 24.42], [-0.75, 0.08, 24.62], [-10.89, 7.37, 6.94], [-9.43, 3.79, 6.76], [-9.44, 6.57, 6.88], [-10.89, 1.39, 7.06], [-9.43, 2.33, 7.46], [-9.43, 5.01, 7.83], [-10.88, 5.27, 8.79], [-9.43, 2.35, 9.22], [-10.88, 2.41, 10.16], [-10.89, 5.4, 10.52], [-9.44, 6.23, 10.96], [-10.89, 1.01, 11.18], [-10.89, 3.8, 11.19], [-9.43, 0.22, 11.67], [-10.89, 3.58, 12.91], [-9.43, 7.6, 13.39], [-9.43, 2.78, 13.41], [-10.89, 5.17, 13.61], [-9.43, 6.0, 14.06], [-9.43, 1.38, 14.43], [-10.89, 1.41, 15.38], [-9.43, 6.19, 15.78], [-10.89, 6.22, 16.73], [-10.89, 1.59, 17.1], [-9.43, 2.43, 17.55], [-10.89, 4.82, 17.75], [-10.89, 0.0, 17.77], [-9.43, 4.01, 18.25], [-10.89, 7.38, 19.49], [-9.43, 3.83, 19.96], [-9.43, 6.59, 20.03], [-10.88, 1.39, 20.12], [-9.44, 2.22, 20.57], [-9.43, 5.17, 21.05], [-10.89, 5.2, 22.01], [-9.45, 2.43, 22.26], [-10.89, 2.36, 23.22], [-10.89, 5.09, 23.76], [-9.45, 5.92, 24.33], [-10.87, 0.8, 24.02], [-10.89, 3.54, 24.41], [-9.35, 0.08, 24.56], [-8.69, 4.49, 38.04], [-10.63, 2.6, 35.58], [-8.69, 2.6, 34.47], [-10.63, 4.49, 34.43], [-8.7, 4.5, 33.36], [-10.62, 2.6, 31.14], [-0.94, 0.75, 28.92], [-10.62, 4.41, 27.7], [-8.68, 2.57, 27.6], [-10.62, 2.53, 26.5], [-4.82, 4.49, 38.04], [-6.76, 2.6, 35.58], [-4.82, 2.6, 34.47], [-6.76, 4.49, 34.43], [-4.83, 4.5, 33.36], [-6.75, 2.6, 31.14], [-8.69, 0.76, 28.89], [-6.75, 4.44, 27.67], [-4.83, 2.57, 27.61], [-6.74, 2.6, 26.4], [-0.95, 4.49, 38.04], [-2.89, 2.6, 35.58], [-0.95, 2.6, 34.47], [-2.89, 4.49, 34.43], [-0.96, 4.5, 33.36], [-2.88, 2.6, 31.14], [-4.83, 0.76, 28.9], [-2.89, 4.42, 27.7], [-0.95, 2.56, 27.6], [-2.91, 2.54, 26.47], [-8.69, 0.69, 38.04], [-10.63, 6.39, 35.58], [-8.69, 6.39, 34.47], [-10.63, 0.7, 34.43], [-8.7, 0.7, 33.36], [-10.62, 6.39, 31.14], [-0.95, 4.37, 28.83], [-10.63, 0.71, 27.91], [-8.7, 6.37, 27.88], [-10.65, 6.42, 26.81], [-4.82, 0.69, 38.04], [-6.76, 6.39, 35.58], [-4.82, 6.39, 34.47], [-6.76, 0.7, 34.43], [-4.83, 0.7, 33.36], [-6.75, 6.39, 31.14], [-8.69, 4.4, 28.81], [-6.76, 0.76, 27.88], [-4.82, 6.39, 27.83], [-6.78, 6.47, 26.82], [-0.95, 0.69, 38.04], [-2.89, 6.39, 35.58], [-0.95, 6.39, 34.47], [-2.89, 0.7, 34.43], [-0.96, 0.7, 33.36], [-2.88, 6.39, 31.14], [-4.82, 4.41, 28.8], [-2.87, 0.73, 27.94], [-0.94, 6.36, 27.96], [-2.83, 6.45, 26.84]], "relaxed_positions_A": [[-7.98, 7.37, 6.94], [-6.53, 3.79, 6.76], [-6.53, 6.57, 6.88], [-7.98, 1.39, 7.06], [-6.53, 2.33, 7.46], [-6.53, 5.01, 7.83], [-7.98, 5.27, 8.79], [-6.53, 2.35, 9.22], [-7.98, 2.41, 10.16], [-7.98, 5.4, 10.52], [-6.53, 6.23, 10.96], [-7.98, 1.01, 11.18], [-7.98, 3.8, 11.19], [-6.53, 0.22, 11.67], [-7.98, 3.58, 12.91], [-6.53, 7.6, 13.39], [-6.53, 2.78, 13.41], [-7.98, 5.17, 13.61], [-6.53, 6.0, 14.06], [-6.53, 1.38, 14.43], [-7.98, 1.41, 15.38], [-6.53, 6.19, 15.78], [-7.98, 6.22, 16.73], [-7.98, 1.59, 17.1], [-6.53, 2.43, 17.55], [-7.98, 4.82, 17.75], [-7.98, 0.0, 17.77], [-6.53, 4.01, 18.25], [-7.98, 7.38, 19.49], [-6.53, 3.82, 19.97], [-6.53, 6.59, 20.05], [-7.98, 1.39, 20.12], [-6.53, 2.21, 20.57], [-6.53, 5.16, 21.07], [-7.99, 5.19, 22.05], [-6.54, 2.39, 22.28], [-8.0, 2.36, 23.22], [-8.05, 5.01, 23.8], [-6.53, 5.91, 24.27], [-7.95, 0.71, 23.88], [-7.96, 3.47, 24.47], [-6.54, -0.12, 23.59], [-5.08, 7.37, 6.94], [-3.63, 3.79, 6.76], [-3.63, 6.57, 6.88], [-5.08, 1.39, 7.06], [-3.63, 2.33, 7.46], [-3.63, 5.01, 7.83], [-5.08, 5.27, 8.79], [-3.63, 2.35, 9.22], [-5.08, 2.41, 10.16], [-5.08, 5.4, 10.52], [-3.63, 6.23, 10.96], [-5.08, 1.01, 11.18], [-5.08, 3.8, 11.19], [-3.63, 0.22, 11.67], [-5.08, 3.58, 12.91], [-3.63, 7.6, 13.39], [-3.63, 2.78, 13.41], [-5.08, 5.17, 13.61], [-3.63, 6.0, 14.06], [-3.63, 1.38, 14.43], [-5.08, 1.41, 15.38], [-3.63, 6.19, 15.78], [-5.08, 6.22, 16.73], [-5.08, 1.59, 17.1], [-3.63, 2.43, 17.55], [-5.08, 4.82, 17.75], [-5.08, 0.0, 17.77], [-3.63, 4.01, 18.25], [-5.08, 7.38, 19.49], [-3.63, 3.83, 19.96], [-3.63, 6.58, 20.03], [-5.08, 1.39, 20.13], [-3.63, 2.22, 20.58], [-3.62, 5.18, 21.07], [-5.08, 5.18, 22.06], [-3.64, 2.43, 22.27], [-5.07, 2.36, 23.21], [-5.02, 4.99, 23.83], [-3.61, 5.89, 24.37], [-5.1, 0.68, 23.8], [-5.11, 3.44, 24.5], [-3.64, 0.08, 24.57], [-2.18, 7.37, 6.94], [-0.72, 3.79, 6.76], [-0.73, 6.57, 6.88], [-2.18, 1.39, 7.06], [-0.73, 2.33, 7.46], [-0.73, 5.01, 7.83], [-2.18, 5.27, 8.79], [-0.73, 2.35, 9.22], [-2.18, 2.41, 10.16], [-2.18, 5.4, 10.52], [-0.73, 6.23, 10.96], [-2.18, 1.01, 11.18], [-2.18, 3.8, 11.19], [-0.73, 0.22, 11.67], [-2.18, 3.58, 12.91], [-0.73, 7.6, 13.39], [-0.73, 2.78, 13.41], [-2.18, 5.17, 13.61], [-0.73, 6.0, 14.06], [-0.73, 1.38, 14.43], [-2.18, 1.41, 15.38], [-0.73, 6.19, 15.78], [-2.18, 6.22, 16.73], [-2.18, 1.59, 17.1], [-0.73, 2.43, 17.55], [-2.18, 4.82, 17.75], [-2.18, 0.0, 17.77], [-0.73, 4.01, 18.25], [-2.18, 7.38, 19.49], [-0.73, 3.83, 19.96], [-0.73, 6.58, 20.02], [-2.18, 1.39, 20.12], [-0.73, 2.22, 20.57], [-0.73, 5.18, 21.06], [-2.17, 5.19, 22.04], [-0.72, 2.42, 22.26], [-2.17, 2.32, 23.2], [-2.15, 5.05, 23.8], [-0.72, 5.92, 24.39], [-2.18, 0.7, 23.81], [-2.19, 3.48, 24.42], [-0.75, 0.1, 24.68], [-10.89, 7.37, 6.94], [-9.43, 3.79, 6.76], [-9.44, 6.57, 6.88], [-10.89, 1.39, 7.06], [-9.43, 2.33, 7.46], [-9.43, 5.01, 7.83], [-10.88, 5.27, 8.79], [-9.43, 2.35, 9.22], [-10.88, 2.41, 10.16], [-10.89, 5.4, 10.52], [-9.44, 6.23, 10.96], [-10.89, 1.01, 11.18], [-10.89, 3.8, 11.19], [-9.43, 0.22, 11.67], [-10.89, 3.58, 12.91], [-9.43, 7.6, 13.39], [-9.43, 2.78, 13.41], [-10.89, 5.17, 13.61], [-9.43, 6.0, 14.06], [-9.43, 1.38, 14.43], [-10.89, 1.41, 15.38], [-9.43, 6.19, 15.78], [-10.89, 6.22, 16.73], [-10.89, 1.59, 17.1], [-9.43, 2.43, 17.55], [-10.89, 4.82, 17.75], [-10.89, 0.0, 17.77], [-9.43, 4.01, 18.25], [-10.89, 7.38, 19.49], [-9.43, 3.83, 19.96], [-9.43, 6.58, 20.03], [-10.88, 1.39, 20.12], [-9.44, 2.22, 20.58], [-9.45, 5.18, 21.06], [-10.89, 5.2, 22.03], [-9.43, 2.41, 22.28], [-10.9, 2.33, 23.21], [-10.9, 5.07, 23.79], [-9.44, 5.91, 24.37], [-10.89, 0.73, 23.89], [-10.87, 3.51, 24.41], [-9.43, 0.09, 24.64], [-8.62, 4.28, 38.12], [-10.56, 2.38, 35.66], [-8.63, 2.38, 34.55], [-10.56, 4.28, 34.51], [-8.63, 4.28, 33.44], [-10.55, 2.38, 31.21], [-0.87, 0.55, 29.02], [-10.56, 4.23, 27.79], [-8.6, 2.41, 27.62], [-10.58, 2.33, 26.53], [-4.75, 4.28, 38.12], [-6.69, 2.38, 35.66], [-4.76, 2.38, 34.55], [-6.69, 4.28, 34.51], [-4.76, 4.28, 33.44], [-6.68, 2.38, 31.21], [-8.58, 0.56, 28.88], [-6.68, 4.26, 27.72], [-4.76, 2.4, 27.62], [-6.67, 2.49, 26.39], [-0.88, 4.28, 38.12], [-2.82, 2.38, 35.66], [-0.88, 2.38, 34.55], [-2.82, 4.28, 34.51], [-0.89, 4.28, 33.44], [-2.81, 2.38, 31.21], [-4.79, 0.56, 28.88], [-2.81, 4.23, 27.8], [-0.88, 2.39, 27.7], [-2.78, 2.36, 26.52], [-8.62, 0.48, 38.12], [-10.56, 6.18, 35.66], [-8.63, 6.18, 34.55], [-10.56, 0.48, 34.51], [-8.63, 0.49, 33.44], [-10.55, 6.18, 31.21], [-0.87, 4.2, 28.98], [-10.55, 0.51, 27.97], [-8.61, 6.17, 27.82], [-10.61, 6.22, 26.82], [-4.75, 0.48, 38.12], [-6.69, 6.18, 35.66], [-4.76, 6.18, 34.55], [-6.69, 0.48, 34.51], [-4.76, 0.49, 33.44], [-6.68, 6.18, 31.21], [-8.63, 4.22, 28.91], [-6.68, 0.55, 27.62], [-4.77, 6.18, 27.78], [-6.71, 6.19, 26.72], [-0.88, 0.48, 38.12], [-2.82, 6.18, 35.66], [-0.88, 6.18, 34.55], [-2.82, 0.48, 34.51], [-0.89, 0.49, 33.44], [-2.81, 6.18, 31.21], [-4.74, 4.23, 28.9], [-2.81, 0.52, 27.96], [-0.87, 6.16, 27.98], [-2.75, 6.23, 26.84]], "largest_force_eV_per_A": 0.047}, "notes_on_the_results": {"warnings": ["The slab of Si₃N₄ carries a field, by which its levels are put 0.12 eV higher at the interface than in its middle. The values are less sure for that.", "Alone, the slab of Si₃N₄ has states deep in its gap, as a face that isn't fully reconstructed does. Its bare levels, the dipole and the work may therefore be far from a real surface's, and so may the line-up where the crystals hardly bond.", "The joined cell has rearranged, moving an atom of Si in Si₃N₄ by 1.3 Å, and another search could end elsewhere."]}, "run_times": ["structure search with the learned potential PET-MAD and D3 (228 atoms): 687 s on 16 vCPUs (AMD EPYC).", "r²SCAN+rVV10 potentials and edges of a bulk crystal in our DFT code (14 atoms): 7 s on 16 vCPUs (AMD EPYC).", "HSE06 band edges of a bulk crystal in our DFT code (14 atoms): 12 s on 16 vCPUs (AMD EPYC).", "r²SCAN+rVV10 relaxation of a slab in our DFT code, 7 runs (60 to 228 atoms): 409 to 7,033 s each on 16 vCPUs (Intel Xeon).", "r²SCAN+rVV10 single point of a slab in our DFT code, 4 runs (60 to 228 atoms): 192 to 6,013 s each on 16 vCPUs (Intel Xeon).", "r²SCAN+rVV10 relaxation of a slab in our DFT code (168 atoms): 138 s on 16 vCPUs (Intel Xeon).", "r²SCAN+rVV10 single point of a slab in our DFT code (168 atoms): 178 s on 16 vCPUs (Intel Xeon).", "a step, with no result as it stopped with an error: 6,801 s on 16 vCPUs (AMD EPYC)."]}